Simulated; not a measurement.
{"formula": "K3MnS3", "space_group": "P2_1/c", "property": "altermagnetism and spin splitting", "method": {"name": "r²SCAN+rVV10", "program": "dft", "known_error": "Its classing of a given order agreed with a second analysis for all 137 antiferromagnets in our tests, so it is as sure as the calculated order and structure."}, "notes": ["The remaining notes are on the crystal's structure and ground state.", "Without a U, the gap in r²SCAN+rVV10 of a compound with moments on an open d shell can be several times too narrow.", "r²SCAN+rVV10 can choose the wrong magnetic order, or give one to a crystal that really has none."], "caution": "The crystal's structure or ground state is in some doubt; see the notes after the results.", "structure": {"cell": {"a": 7.508, "b": 12.634, "c": 10.101, "beta": 127.88}, "sites": [["K", "4e", 0.1002, 0.1345, 0.4739], ["K", "4e", 0.1319, 0.0801, 0.8864], ["K", "4e", 0.3808, 0.6851, 0.5713], ["Mn", "4e", 0.4383, 0.0563, 0.3458], ["S", "4e", 0.1507, 0.1727, 0.1886], ["S", "4e", 0.3869, 0.5444, 0.2712], ["S", "4e", 0.3905, 0.6171, 0.8846]], "relaxed_in": "r²SCAN+rVV10", "starting_structure": "a guess, made by putting other elements into another crystal's structure, and relaxing or resizing it with learned potentials"}, "values": {"is_altermagnet": false, "largest_spin_moment_within_a_sphere_μB": 3.35, "best_other_order_less_best_altermagnet_meV_per_magnetic_atom": -38}, "ground_state": {"method": "r²SCAN+rVV10", "program": "dft", "energy_above_hull_meV_per_atom": 30, "magnetic_order": "antiferromagnetic"}, "notes_on_the_results": {"notes": ["In the calculated order, spins are opposed in all of the Mn–Mn pairs at 3.01 Å. The real crystal's pattern can be another.", "It isn't an altermagnet, since an inversion takes one spin's atoms to the other's, which makes the two spins' bands the same at every k-point. Of the orders that were searched, the best altermagnet lies 38 meV per Mn higher. That compares the best order of each sort on the structure and k-points of the search's rougher runs, and so leaves out what each gains by relaxing.", "The remaining notes are on the crystal's structure and ground state.", "Against the structure on which the magnetic orders were first compared, the lowest one's relaxation strains the crystal by up to 2.6% and shifts atoms by up to 0.12 Å."]}}